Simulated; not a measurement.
{"material": "Fm-3m Mg₂Sn(111) on P-3m1 La₂O₃(0001)", "family": "junctions of semiconductors and insulators", "design": {"substrate": "La2O3", "film": "Mg2Sn", "fit": 1}, "method": "One abrupt interface between two stoichiometric slabs in vacuum, at 0 K, with the film strained to the substrate. Indices are on the axes of each space group's standard setting. Each crystal was relaxed beforehand in r²SCAN+rVV10 in VASP. The learned potential PET-MAD ranked its faces and endings, and with D3 chose the arrangement, and but for magnetic metals and some other magnets set the film's thinning and inner displacements and each slab's far face, which DFT holds as they are. r²SCAN+rVV10 in our DFT code (PAW, 480 eV, dipole correction) relaxed up to 6 Å on each side of the interface, and the same atoms of each slab alone, for up to three pairs of endings. The values are those of the pair with the highest work of separation less the cost of its two cuts, which is the potential's less what the bare slabs gain in DFT. Band edges are those of the unstrained bulk crystals in HSE06, plus any spin–orbit shift from r²SCAN in VASP, lined up by the atoms' potentials in each slab's middle, and followed to the interface along any field there.", "check_against_measurements": {"summary": "The valence offsets were compared with published measurements on 103 pairs, whatever face was measured, and the conduction offsets on 40, many of them derived from measured gaps. They were 0.91 and 0.93 eV off (root mean square). Half of the valence offsets were within 0.38 eV, but 19 missed by over 1 eV, and the worst by 3.9 eV. Sorted afterwards, those with a face that is said to be made neutral by a partly filled plane, or with a warning of a field, did no better than predicting no change, and those with a gap of over 6 eV were about 1.2 eV off. The work and the dipole are unchecked. About a fifth of the library was added after this comparison: most of its magnets, ordered alloys and semimetals, every crystal of over 24 atoms, and those with Pr, Nd or a noble gas.", "properties": {"valence offset": {"bar": "missed, with a mean error in a change of 0.92 eV, against a bar of 0.35 and 1.76 for predicting no change", "least_change_taken_as_resolved": "0.95 eV"}, "conduction offset": {"bar": "missed, with a mean error in a change of 0.70 eV, against a bar of 0.35 and 1.42 for predicting no change", "least_change_taken_as_resolved": "0.95 eV"}}}, "known_limit": "Our DFT code often warns that a k-mesh, which is shifted off Γ, lacks the crystal's symmetry. For 107 bulk crystals with that warning, the HSE06 gaps were within 0.1 eV of VASP's. Its effect on the slabs is untested.", "warnings": ["Nothing tests how far the two crystals would react in time, or whether this interface could be grown. Other faces, endings or oxygen contents can give very different values."], "caution": "Some of these results are doubtful; see the notes after them.", "substrate": {"formula": "La2O3", "space_group": "P-3m1", "lattice_lengths_A": [3.924, 3.924, 6.077], "face": "(0001)", "cells_in_the_ending": 1, "outer_planes_before_relaxing": "O, La at 0.7 Å, O at 2.1 Å", "on_the_relaxed_bare_face": "each element's outermost atom lies at a depth of 0.0 Å for O and 0.6 Å for La", "hse06_gap_eV": 5.27, "r2scan_rvv10_gap_without_spin_orbit_coupling_eV": 4.18, "spin_orbit_coupling_included": true, "bare_ionisation_energy_eV": 6.37, "bare_electron_affinity_eV": 1.09}, "film": {"formula": "Mg2Sn", "space_group": "Fm-3m", "lattice_lengths_A": [6.737, 6.737, 6.737], "face": "(111)", "cells_in_the_ending": 1, "outer_planes_before_relaxing": "Mg, Sn at 1.0 Å, Mg at 1.9 Å", "on_the_relaxed_bare_face": "each element's outermost atom lies at a depth of 0.0 Å for Mg and 0.8 Å for Sn", "note": "The lattice lengths are the unstrained crystal's, and the bare levels the strained film's.", "hse06_gap_eV": 0.04, "r2scan_rvv10_gap_without_spin_orbit_coupling_eV": 0.2, "spin_orbit_coupling_included": true, "bare_ionisation_energy_eV": 2.76, "bare_electron_affinity_eV": 2.72}, "fit": "3 cells of Mg₂Sn(111) on 4 of La₂O₃(0001), with [11-2] along [11-20], in 53.3 Å² and 114 atoms; the film is strained by −4.9% and −4.9% in the plane and +2.4% along its normal", "values": {"valence_offset_eV": 4.24, "conduction_offset_eV": -0.99, "work_of_separation_J_per_m2": 1.1, "shortest_distance_across_A": 2.01, "interface_dipole_eV": 0.64, "alignment": "straddling (type I), with the lower conduction edge in Mg₂Sn and the higher valence edge in Mg₂Sn"}, "standard_errors": {}, "definitions": {"valence_offset_eV": "The film's valence edge less the substrate's.", "conduction_offset_eV": "The film's conduction edge less the substrate's.", "work_of_separation_J_per_m2": "The energy to part the interface into two relaxed slabs, with the film still strained.", "shortest_distance_across_A": "The shortest distance between an atom of the substrate and one of the film.", "interface_dipole_eV": "How far joining raises the film's levels against the substrate's, from where a common vacuum level puts them."}, "search": ["the learned potential PET-MAD, with D3's dispersion, relaxed 32 placings, and has a work of separation of 1.24 J/m² for this one", "La₂O₃ ends, before relaxing and in one cell of its face, in O, La at 0.7 Å, O at 2.1 Å", "Mg₂Sn ends, before relaxing and in one cell of its face, in Mg, Sn at 1.0 Å, Mg at 1.9 Å"], "other_endings": [], "bonding": "shortest distance across 2.01 Å (Mg–O, the film's atom first); contacts within 1.17 times their covalent radii and 0.7 Å of both atoms' shortest: Mg–O 5.6 per nm² at 2.01 Å, Sn–La 7.5 per nm² at 3.68–4.03 Å", "structure": {"cell_A": [[7.848, 0.0, 0.0], [-3.924, 6.797, 0.0], [0.0, 0.0, 53.76]], "symbols": "O La O La O O La O La O O La O La O O La O La O O La O La O O La O La O O La O La O O La O La O O La O La O O La O La O O La O La O O La O La O Mg Sn Mg Mg Sn Mg Mg Sn Mg Mg Sn Mg Mg Sn Mg Mg Sn Mg Mg Sn Mg Mg Sn Mg Mg Sn Mg Mg Sn Mg Mg Sn Mg Mg Sn Mg Mg Sn Mg Mg Sn Mg Mg Sn Mg Mg Sn Mg Mg Sn Mg Mg Sn Mg", "substrate_atoms": 60, "positions_from_the_learned_potential_A": [[-0.0, 2.26, 6.59], [1.96, 1.13, 7.22], [0.0, 0.01, 8.75], [-0.0, 2.26, 10.25], [1.96, 1.13, 10.92], [-0.0, 2.27, 12.68], [1.96, 1.13, 13.34], [0.0, 0.0, 14.83], [-0.0, 2.27, 16.32], [1.96, 1.13, 16.98], [0.0, 2.26, 18.67], [1.9, 1.15, 19.41], [7.62, 0.36, 21.0], [-0.0, 2.27, 22.5], [1.87, 0.88, 23.33], [-1.96, 5.66, 6.59], [-0.0, 4.53, 7.22], [-1.96, 3.4, 8.75], [-1.96, 5.66, 10.25], [0.0, 4.53, 10.92], [-1.96, 5.66, 12.68], [-0.0, 4.53, 13.34], [-1.96, 3.4, 14.83], [-1.96, 5.66, 16.32], [-0.0, 4.53, 16.98], [-1.98, 5.64, 18.88], [0.02, 4.47, 19.4], [-1.54, 3.42, 21.0], [-1.8, 5.47, 22.44], [0.27, 4.58, 23.33], [3.92, 2.26, 6.59], [5.88, 1.13, 7.22], [3.93, 0.01, 8.75], [3.92, 2.26, 10.25], [5.89, 1.13, 10.92], [3.92, 2.27, 12.68], [5.89, 1.13, 13.34], [3.92, -0.0, 14.83], [3.92, 2.27, 16.32], [5.89, 1.13, 16.98], [3.91, 2.29, 18.87], [5.92, 1.18, 19.4], [3.93, 0.01, 21.2], [3.67, 2.22, 22.45], [5.72, 1.34, 23.33], [1.96, 5.66, 6.59], [3.92, 4.53, 7.22], [1.96, 3.4, 8.75], [1.96, 5.66, 10.25], [3.93, 4.53, 10.92], [1.96, 5.66, 12.68], [3.92, 4.53, 13.34], [1.96, 3.4, 14.83], [1.96, 5.66, 16.32], [3.92, 4.53, 16.98], [1.99, 5.66, 18.87], [3.92, 4.53, 19.49], [1.77, 3.02, 21.0], [2.05, 5.91, 22.45], [3.92, 4.53, 22.06], [-0.0, 2.27, 47.17], [5.23, 2.27, 46.33], [6.54, 0.0, 45.22], [5.23, 2.27, 43.35], [6.54, 0.0, 42.3], [-0.0, 2.27, 41.26], [6.54, 0.0, 39.35], [0.0, 2.27, 38.32], [5.23, 2.27, 37.28], [-0.0, 2.27, 35.37], [5.23, 2.27, 34.33], [6.54, 0.0, 33.3], [5.23, 2.27, 31.39], [6.54, 0.0, 30.35], [0.0, 2.27, 29.31], [2.72, 6.6, 27.28], [0.01, 2.27, 26.54], [5.47, 1.91, 25.21], [3.92, 4.53, 47.17], [1.3, 4.53, 46.33], [2.61, 2.27, 45.22], [1.31, 4.53, 43.35], [2.62, 2.27, 42.3], [3.92, 4.53, 41.26], [2.62, 2.27, 39.35], [3.92, 4.53, 38.32], [1.31, 4.53, 37.28], [3.92, 4.53, 35.37], [1.31, 4.53, 34.33], [2.62, 2.27, 33.3], [1.31, 4.53, 31.39], [2.62, 2.27, 30.35], [3.92, 4.53, 29.39], [2.75, 2.46, 27.28], [3.93, 4.53, 25.49], [0.88, 4.51, 25.21], [3.92, 0.0, 47.17], [1.3, 0.0, 46.33], [-1.31, 4.53, 45.22], [1.31, 0.0, 43.35], [-1.31, 4.53, 42.3], [3.92, 0.0, 41.26], [-1.31, 4.53, 39.35], [3.92, 0.0, 38.32], [1.31, 0.0, 37.28], [3.92, 0.0, 35.37], [1.31, 0.0, 34.33], [-1.31, 4.53, 33.3], [1.31, 0.0, 31.39], [-1.31, 4.53, 30.35], [3.92, 0.0, 29.3], [-1.53, 4.55, 27.29], [3.93, 0.0, 26.53], [1.5, 0.38, 25.21]], "relaxed_positions_A": [[-0.0, 2.26, 6.59], [1.96, 1.13, 7.22], [0.0, 0.01, 8.75], [-0.0, 2.26, 10.25], [1.96, 1.13, 10.92], [0.0, 2.27, 12.68], [1.96, 1.13, 13.34], [0.0, 0.0, 14.83], [0.0, 2.27, 16.32], [1.96, 1.13, 16.98], [-0.0, 2.27, 18.65], [1.9, 1.15, 19.43], [7.7, 0.34, 20.96], [0.0, 2.27, 22.51], [1.88, 0.92, 23.3], [-1.96, 5.66, 6.59], [-0.0, 4.53, 7.22], [-1.96, 3.4, 8.75], [-1.96, 5.66, 10.25], [0.0, 4.53, 10.92], [-1.96, 5.66, 12.68], [0.0, 4.53, 13.34], [-1.96, 3.4, 14.83], [-1.96, 5.66, 16.32], [0.0, 4.53, 16.98], [-1.98, 5.64, 18.86], [0.02, 4.47, 19.43], [-1.59, 3.36, 20.96], [-1.83, 5.5, 22.46], [0.23, 4.57, 23.3], [3.92, 2.26, 6.59], [5.88, 1.13, 7.22], [3.93, 0.01, 8.75], [3.92, 2.26, 10.25], [5.89, 1.13, 10.92], [3.92, 2.27, 12.68], [5.89, 1.13, 13.34], [3.92, 0.0, 14.83], [3.92, 2.27, 16.32], [5.89, 1.13, 16.98], [3.91, 2.29, 18.86], [5.93, 1.18, 19.43], [3.92, 0.0, 21.15], [3.72, 2.23, 22.46], [5.74, 1.32, 23.3], [1.96, 5.66, 6.59], [3.92, 4.53, 7.22], [1.96, 3.4, 8.75], [1.96, 5.66, 10.25], [3.93, 4.53, 10.92], [1.96, 5.66, 12.68], [3.92, 4.53, 13.34], [1.96, 3.4, 14.83], [1.96, 5.66, 16.32], [3.92, 4.53, 16.98], [1.99, 5.66, 18.86], [3.92, 4.53, 19.51], [1.74, 3.1, 20.95], [2.04, 5.86, 22.46], [3.92, 4.53, 22.01], [-0.0, 2.27, 47.16], [5.23, 2.27, 46.32], [6.54, -0.0, 45.21], [5.23, 2.27, 43.34], [6.54, 0.0, 42.29], [0.0, 2.27, 41.25], [6.54, 0.0, 39.34], [0.0, 2.27, 38.31], [5.23, 2.27, 37.27], [-0.0, 2.27, 35.36], [5.23, 2.27, 34.32], [6.54, 0.0, 33.28], [5.23, 2.27, 31.37], [6.54, 0.0, 30.34], [0.0, 2.27, 29.32], [2.74, 6.57, 27.28], [0.0, 2.27, 26.54], [5.47, 1.92, 25.2], [3.92, 4.53, 47.16], [1.3, 4.53, 46.32], [2.61, 2.26, 45.21], [1.31, 4.53, 43.34], [2.62, 2.27, 42.29], [3.92, 4.53, 41.25], [2.62, 2.27, 39.34], [3.93, 4.53, 38.31], [1.31, 4.53, 37.27], [3.92, 4.53, 35.36], [1.31, 4.53, 34.32], [2.62, 2.27, 33.28], [1.31, 4.53, 31.37], [2.62, 2.27, 30.34], [3.92, 4.53, 29.48], [2.76, 2.49, 27.28], [3.92, 4.53, 25.32], [0.89, 4.5, 25.2], [3.92, 0.0, 47.16], [1.3, 0.0, 46.32], [-1.31, 4.53, 45.21], [1.31, 0.0, 43.34], [-1.31, 4.53, 42.29], [3.92, 0.0, 41.25], [-1.31, 4.53, 39.34], [3.93, 0.0, 38.31], [1.31, 0.0, 37.27], [3.92, 0.0, 35.36], [1.31, 0.0, 34.32], [-1.31, 4.53, 33.28], [1.31, 0.0, 31.37], [-1.31, 4.53, 30.34], [3.92, 0.0, 29.3], [-1.57, 4.55, 27.28], [3.92, 0.0, 26.5], [1.49, 0.38, 25.2]], "largest_force_eV_per_A": 0.011}, "notes_on_the_results": {"warnings": ["r²SCAN all but closes Mg₂Sn's gap, so its edges are less sure."]}, "run_times": ["structure search with the learned potential PET-MAD and D3 (114 atoms): 149 s on 16 vCPUs (Intel Xeon).", "r²SCAN+rVV10 potentials and edges of a bulk crystal in our DFT code, 2 runs (3 to 5 atoms): 4 to 6 s each on 16 vCPUs (AMD EPYC).", "HSE06 band edges of a bulk crystal in our DFT code, 2 runs (3 to 5 atoms): 6 to 7 s each on 16 vCPUs (AMD EPYC).", "r²SCAN+rVV10 relaxation of a slab in our DFT code, 3 runs (54 to 114 atoms): 39 to 927 s each on 16 vCPUs (AMD EPYC, Intel Xeon).", "r²SCAN+rVV10 single point of a slab in our DFT code, 3 runs (54 to 114 atoms): 18 to 290 s each on 16 vCPUs (AMD EPYC, Intel Xeon)."]}